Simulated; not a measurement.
{"series": "Wet etching by F⁻, with 2 further water molecules: Si(SiH₃)–SiH₃, with OH or F on the centre", "what_changes": "the number of F groups on the centre", "about": "These values are gathered from the members' own records, and the series may have further members that aren't given here. A pair of members is compared in the methods that have both. The methods disagree on it if two put it in opposite orders, each by more than any stated margin, and it's otherwise too close to tell if one is within that margin. Signs are counted likewise. A percentage is null where the mean size is within the margin. Agreement between methods doesn't show that they're right.", "quantities": [{"quantity": "the free-energy barrier at 25 °C, in kJ/mol, as the largest rise from the separate reactants, their complex or an intermediate", "methods_and_checks": ["Each cluster is a free molecule, whose name gives the bond that breaks after a dash, or as atoms 1 and 2 of its SMILES, and one step's rate isn't a film's etch rate. The functionals' values are def2-TZVPD single points by PySCF 2.15.1, in SMD water unless another continuum is named, on B3LYP-D4's structures, which a learned potential proposed, and with B3LYP-D4's vibrations. Any CCSD(T) is Psi4 1.11's DLPNO, with MP2's correction to the basis limit and ωB97M-V's solvation. The separate reactants are the cluster alone, and the etchant with its waters, each at 1 mol/L but for water, which is pure. Every method's barrier is along the path whose top is the lowest found by ωB97M-V, though it may start from a minimum beside that path, and every method's highest free energy is on that same path, which needn't be the lowest by the other methods. These calculations missed their check against measurements. ωB97M-V's barriers are 13 kJ/mol (17%) off on average for molecules in water, and order 49 of 53 clearly different pairs rightly, but its differences are about as far off as the measured ones are large. Against films' etch rates it's 27 kJ/mol (30%) off for Si, Ge and their compounds, and 44 (54%) too low for metals' oxides. It orders only 24 of 35 clear pairs of films rightly, and wrongly makes nitride faster than silica in dilute HF, and Ge slower than Si in H₂O₂."], "members": [{"member": "Si(SiH₃)(OH)₂–SiH₃", "note": "Associative.", "ωB97M-V": 28.5, "PBE0-D3(BJ)": 38.3, "r²SCAN-D4": 35.0, "LC-ωPBE-D3(BJ)": 49.8, "CCSD(T)": 35.7, "ωB97M-V in C-PCM": 27.0}, {"member": "Si(SiH₃)F₂–SiH₃", "note": "Associative.", "ωB97M-V": 58.0, "PBE0-D3(BJ)": 63.6, "r²SCAN-D4": 59.0, "LC-ωPBE-D3(BJ)": 77.5, "CCSD(T)": 62.6, "ωB97M-V in C-PCM": 53.2}], "agreement": {"margin": 4.0, "all methods": {"on_each_member's_sign": {"agree": 2, "disagree": 0}, "on_each_pair's_order": {"agree": 1, "disagree": 0}}, "PBE0-D3(BJ) against ωB97M-V": {"on_each_member's_sign": {"agree": 2, "disagree": 0}, "on_each_pair's_order": {"agree": 1, "disagree": 0}, "mean_difference": 7.7, "mean_absolute_difference_as_percent_of_the_mean_size": 17.8, "mean_absolute_difference_in_changes_between_members_as_percent_of_their_mean_size": 14.2}, "r²SCAN-D4 against ωB97M-V": {"on_each_member's_sign": {"agree": 2, "disagree": 0}, "on_each_pair's_order": {"agree": 1, "disagree": 0}, "mean_difference": 3.75, "mean_absolute_difference_as_percent_of_the_mean_size": 8.7, "mean_absolute_difference_in_changes_between_members_as_percent_of_their_mean_size": 18.6}, "LC-ωPBE-D3(BJ) against ωB97M-V": {"on_each_member's_sign": {"agree": 2, "disagree": 0}, "on_each_pair's_order": {"agree": 1, "disagree": 0}, "mean_difference": 20.4, "mean_absolute_difference_as_percent_of_the_mean_size": 47.2, "mean_absolute_difference_in_changes_between_members_as_percent_of_their_mean_size": 6.1}, "CCSD(T) against ωB97M-V": {"on_each_member's_sign": {"agree": 2, "disagree": 0}, "on_each_pair's_order": {"agree": 1, "disagree": 0}, "mean_difference": 5.9, "mean_absolute_difference_as_percent_of_the_mean_size": 13.6, "mean_absolute_difference_in_changes_between_members_as_percent_of_their_mean_size": 8.8}, "ωB97M-V in C-PCM against ωB97M-V": {"on_each_member's_sign": {"agree": 2, "disagree": 0}, "on_each_pair's_order": {"agree": 1, "disagree": 0}, "mean_difference": -3.15, "mean_absolute_difference_as_percent_of_the_mean_size": 7.3, "mean_absolute_difference_in_changes_between_members_as_percent_of_their_mean_size": 11.2}}}, {"quantity": "the path's highest free energy above the separate reactants at 25 °C, in kJ/mol", "methods_and_checks": ["Each cluster is a free molecule, whose name gives the bond that breaks after a dash, or as atoms 1 and 2 of its SMILES, and one step's rate isn't a film's etch rate. The functionals' values are def2-TZVPD single points by PySCF 2.15.1, in SMD water unless another continuum is named, on B3LYP-D4's structures, which a learned potential proposed, and with B3LYP-D4's vibrations. Any CCSD(T) is Psi4 1.11's DLPNO, with MP2's correction to the basis limit and ωB97M-V's solvation. The separate reactants are the cluster alone, and the etchant with its waters, each at 1 mol/L but for water, which is pure. Every method's barrier is along the path whose top is the lowest found by ωB97M-V, though it may start from a minimum beside that path, and every method's highest free energy is on that same path, which needn't be the lowest by the other methods. These calculations missed their check against measurements. ωB97M-V's barriers are 13 kJ/mol (17%) off on average for molecules in water, and order 49 of 53 clearly different pairs rightly, but its differences are about as far off as the measured ones are large. Against films' etch rates it's 27 kJ/mol (30%) off for Si, Ge and their compounds, and 44 (54%) too low for metals' oxides. It orders only 24 of 35 clear pairs of films rightly, and wrongly makes nitride faster than silica in dilute HF, and Ge slower than Si in H₂O₂."], "members": [{"member": "Si(SiH₃)(OH)₂–SiH₃", "ωB97M-V": 28.5, "PBE0-D3(BJ)": 36.2, "r²SCAN-D4": 27.7, "LC-ωPBE-D3(BJ)": 49.8, "CCSD(T)": 35.7, "ωB97M-V in C-PCM": 25.3}, {"member": "Si(SiH₃)F₂–SiH₃", "ωB97M-V": 29.1, "PBE0-D3(BJ)": 43.8, "r²SCAN-D4": 32.4, "LC-ωPBE-D3(BJ)": 57.7, "CCSD(T)": 39.7, "ωB97M-V in C-PCM": 23.5}], "agreement": {"margin": 4.0, "all methods": {"on_each_member's_sign": {"agree": 2, "disagree": 0}, "on_each_pair's_order": {"agree": 0, "disagree": 0, "too_close_to_tell": 1}}, "PBE0-D3(BJ) against ωB97M-V": {"on_each_member's_sign": {"agree": 2, "disagree": 0}, "on_each_pair's_order": {"agree": 0, "disagree": 0, "too_close_to_tell": 1}, "mean_difference": 11.2, "mean_absolute_difference_as_percent_of_the_mean_size": 38.9, "mean_absolute_difference_in_changes_between_members_as_percent_of_their_mean_size": null}, "r²SCAN-D4 against ωB97M-V": {"on_each_member's_sign": {"agree": 2, "disagree": 0}, "on_each_pair's_order": {"agree": 0, "disagree": 0, "too_close_to_tell": 1}, "mean_difference": 1.25, "mean_absolute_difference_as_percent_of_the_mean_size": 7.1, "mean_absolute_difference_in_changes_between_members_as_percent_of_their_mean_size": null}, "LC-ωPBE-D3(BJ) against ωB97M-V": {"on_each_member's_sign": {"agree": 2, "disagree": 0}, "on_each_pair's_order": {"agree": 0, "disagree": 0, "too_close_to_tell": 1}, "mean_difference": 24.9, "mean_absolute_difference_as_percent_of_the_mean_size": 86.6, "mean_absolute_difference_in_changes_between_members_as_percent_of_their_mean_size": null}, "CCSD(T) against ωB97M-V": {"on_each_member's_sign": {"agree": 2, "disagree": 0}, "on_each_pair's_order": {"agree": 0, "disagree": 0, "too_close_to_tell": 1}, "mean_difference": 8.9, "mean_absolute_difference_as_percent_of_the_mean_size": 30.9, "mean_absolute_difference_in_changes_between_members_as_percent_of_their_mean_size": null}, "ωB97M-V in C-PCM against ωB97M-V": {"on_each_member's_sign": {"agree": 2, "disagree": 0}, "on_each_pair's_order": {"agree": 0, "disagree": 0, "too_close_to_tell": 1}, "mean_difference": -4.4, "mean_absolute_difference_as_percent_of_the_mean_size": 15.3, "mean_absolute_difference_in_changes_between_members_as_percent_of_their_mean_size": null}}}]}